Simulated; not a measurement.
{"material": "Fm-3m CoSi₂(111) on Cmc2₁ Ag₂GeS₃(010)", "family": "metals on semiconductors and insulators", "design": {"substrate": "Ag2GeS3", "film": "CoSi2", "fit": 1}, "method": "One abrupt interface between two stoichiometric slabs in vacuum, at 0 K, with the film strained to the substrate. Indices are on the axes of each space group's standard setting. Each crystal was relaxed beforehand in r²SCAN+rVV10 in VASP. The learned potential PET-MAD ranked its faces and endings, and with D3 chose the arrangement, and but for magnetic metals and some other magnets set the film's thinning and inner displacements and each slab's far face, which DFT holds as they are. r²SCAN+rVV10 in our DFT code (PAW, 480 eV, dipole correction) relaxed up to 6 Å on each side of the interface, and the same atoms of each slab alone, for up to three pairs of endings. The values are those of the pair with the highest work of separation less the cost of its two cuts, which is the potential's less what the bare slabs gain in DFT. Band edges are those of the unstrained bulk crystals in HSE06, plus any spin–orbit shift from r²SCAN in VASP, lined up by the atoms' potentials in each slab's middle, and followed to the interface along any field there.", "check_against_measurements": {"summary": "The barriers were compared with published measurements on 249 pairs, whatever face was measured and with a pair's two barriers related by its measured gap, and were 0.45 eV off for electrons and 0.53 for holes (root mean square), with the largest misses on wide gaps. Their differences between two substrates under one metal beat predicting none, though for electrons only narrowly without the gaps of over 5 eV, but those between two metals on one substrate didn't: they were 0.44 eV off against 0.38, though 70% of those measured at 0.2 eV or more had the right sign. The works were compared with those of 62 pairs, mostly from liquid drops on ceramics or glass and then raised by 28% (the median by which the solid metals' calculated surface energies exceed their liquids' measured surface tensions), and were 0.76 J/m² too high on average, most of all on nitrides, SiC and diamond, and their differences were worse than predicting none (1.04 against 0.54 J/m²). The dipole is unchecked. Where two metals' barriers were calculated to differ by 0.65 eV or more, the measured difference was typically a third of that, so a ranking of metals is the calculation's, and may not hold in real contacts. The 25 electron barriers that were calculated at 0.6 eV or less, with 1.5 eV or more for holes, were 0.5 eV too low on average. About a fifth of the library was added after this comparison: most of its magnets, ordered alloys and semimetals, every crystal of over 24 atoms, and those with Pr, Nd or a noble gas. Eleven electron barriers with those metals, seven of them Cr's, were then 0.77 eV off, or 0.43 without Cr on BN, which was 2.2 eV too low. Three more were stopped unfinished.", "properties": {"electron barrier": {"bar": "missed, with an error in a change of substrate of 0.63 eV, against a bar of 0.40 and 1.31 for predicting no change", "least_change_taken_as_resolved": "0.65 eV"}, "hole barrier": {"bar": "missed, with an error in a change of substrate of 0.80 eV, against a bar of 0.40 and 1.71 for predicting no change", "least_change_taken_as_resolved": "0.8 eV"}}, "failed": {"a barrier's change between two metals on one substrate": "an error of 0.44 eV, against a bar of 0.40 and 0.38 for predicting no change", "work of separation": "an error in a change of 1.04 J/m², against a bar of 0.45 and 0.54 for predicting no change"}}, "known_limit": "Against measurements of liquid metals on crystals with a gap, this method's works of separation did worse than predicting no change. They are those of ideal, clean faces, and can be many times the measured ones, above all on diamond, SiC and nitrides.", "warnings": ["Nothing tests how far the two crystals would react in time, or whether this interface could be grown. Other faces, endings or oxygen contents can give very different values."], "caution": "Some of these results are doubtful; see the notes after them.", "substrate": {"formula": "Ag2GeS3", "space_group": "Cmc2_1", "lattice_lengths_A": [11.71, 6.995, 6.43], "face": "(010)", "cells_in_the_ending": 1, "outer_planes_before_relaxing": "Ag₂GeS, S₂ at 0.4 Å, GeS₂ at 1.2 Å, Ag₂S at 1.5 Å", "on_the_relaxed_bare_face": "each element's outermost atom lies at a depth of 0.0 Å for S, 0.9 Å for Ge and 1.0 Å for Ag", "hse06_gap_eV": 1.62, "r2scan_rvv10_gap_without_spin_orbit_coupling_eV": 0.92, "spin_orbit_coupling_included": true, "bare_ionisation_energy_eV": 6.19, "bare_electron_affinity_eV": 4.57}, "film": {"formula": "CoSi2", "space_group": "Fm-3m", "lattice_lengths_A": [5.308, 5.308, 5.308], "face": "(111)", "cells_in_the_ending": 1, "outer_planes_before_relaxing": "Si, Co at 0.8 Å, Si at 1.5 Å", "on_the_relaxed_bare_face": "each element's outermost atom lies at a depth of 0.0 Å for Si and 0.6 Å for Co", "note": "The lattice lengths are the unstrained crystal's, and the bare levels the strained film's.", "bare_work_function_eV": 5.2}, "fit": "6 cells of CoSi₂(111) on 1 of Ag₂GeS₃(010), with [1-21] along [001], in 75.3 Å² and 156 atoms; the film is strained by +4.0% and −1.1% in the plane and −0.7% along its normal", "values": {"electron_barrier_eV": 0.23, "hole_barrier_eV": 1.39, "work_of_separation_J_per_m2": 1.42, "shortest_distance_across_A": 2.19, "interface_dipole_eV": 0.39}, "standard_errors": {"electron_barrier_eV": 0.2, "hole_barrier_eV": 0.2, "interface_dipole_eV": 0.2}, "definitions": {"electron_barrier_eV": "The substrate's conduction edge less the Fermi level.", "hole_barrier_eV": "The Fermi level less the substrate's valence edge.", "work_of_separation_J_per_m2": "The energy to part the interface into two relaxed slabs, with the film still strained.", "shortest_distance_across_A": "The shortest distance between an atom of the substrate and one of the film.", "interface_dipole_eV": "How far joining raises the film's levels against the substrate's, from where a common vacuum level puts them.", "standard_errors": "Rough allowances for tied endings, a field in a slab, charge in r²SCAN's bands or a semimetal's gap on the k-mesh. They aren't statistical, and leave out the method's own error."}, "search": ["the learned potential PET-MAD, with D3's dispersion, relaxed 32 placings, and has a work of separation of 1.35 J/m² for this one", "Ag₂GeS₃ ends, before relaxing and in one cell of its face, in Ag₂GeS, S₂ at 0.4 Å, GeS₂ at 1.2 Å, Ag₂S at 1.5 Å", "CoSi₂ ends, before relaxing and in one cell of its face, in Si, Co at 0.8 Å, Si at 1.5 Å"], "other_endings": [], "bonding": "shortest distance across 2.19 Å (Si–S, the film's atom first); contacts within 1.17 times their covalent radii and 0.7 Å of both atoms' shortest: Si–S 4.0 per nm² at 2.19–2.29 Å, Co–Ge 1.3 per nm² at 2.32 Å, Co–S 1.3 per nm² at 2.49 Å, Si–Ag 5.3 per nm² at 2.57–2.83 Å, Co–Ag 2.7 per nm² at 2.61–2.62 Å", "structure": {"cell_A": [[6.43, 0.0, 0.0], [0.0, 11.71, 0.0], [0.0, 0.0, 48.0]], "symbols": "S Ag Ag Ge S S S S Ge Ag Ag S S Ag Ag Ge S S S S Ge Ag Ag S S Ag Ag Ge S S S S Ge Ag Ag S S Ag Ag Ge S S S S Ge Ag Ag S S Ag Ag Ge S S S S Ge Ag Ag S S Ag Ag Ge S S S S Ge Ag Ag S S Ag Ag Ge S S S S Ge Ag Ag S Si Co Si Si Co Si Si Co Si Si Co Si Si Co Si Si Co Si Si Co Si Si Co Si Si Co Si Si Co Si Si Co Si Si Co Si Si Co Si Si Co Si Si Co Si Si Co Si Si Co Si Si Co Si Si Co Si Si Co Si Si Co Si Si Co Si Si Co Si Si Co Si", "substrate_atoms": 84, "positions_from_the_learned_potential_A": [[1.33, 0.0, 6.56], [2.88, 3.69, 7.54], [2.87, 8.01, 7.53], [3.26, 0.0, 7.43], [0.58, 4.07, 6.83], [0.57, 7.64, 6.83], [4.38, 1.79, 7.8], [4.38, 9.92, 7.8], [0.15, 5.86, 7.97], [0.55, 1.87, 8.13], [0.55, 9.85, 8.13], [4.2, 5.86, 8.18], [1.04, 5.86, 10.13], [3.25, 9.85, 10.08], [3.24, 1.85, 10.07], [3.37, 5.85, 10.3], [0.78, 9.85, 10.61], [0.78, 1.86, 10.61], [3.93, 7.7, 11.32], [3.93, 4.01, 11.32], [0.18, 0.0, 11.56], [6.42, 7.66, 11.64], [6.42, 4.05, 11.64], [4.28, 0.0, 11.69], [1.06, 0.0, 13.67], [3.21, 4.05, 13.72], [3.21, 7.66, 13.72], [3.4, 0.0, 13.8], [0.72, 4.01, 14.04], [0.72, 7.7, 14.04], [3.93, 1.85, 14.82], [3.93, 9.86, 14.82], [0.18, 5.85, 15.05], [6.42, 1.8, 15.14], [6.42, 9.91, 15.14], [4.28, 5.85, 15.19], [1.06, 5.85, 17.16], [3.21, 9.91, 17.21], [3.21, 1.8, 17.21], [3.4, 5.85, 17.3], [0.72, 9.86, 17.54], [0.72, 1.85, 17.54], [3.93, 7.7, 18.31], [3.93, 4.01, 18.31], [0.18, 0.0, 18.55], [6.42, 7.66, 18.64], [6.42, 4.05, 18.64], [4.28, 0.0, 18.68], [1.06, 0.0, 20.66], [3.21, 4.05, 20.71], [3.21, 7.66, 20.71], [3.4, 0.0, 20.79], [0.72, 4.01, 21.03], [0.72, 7.7, 21.03], [3.93, 1.85, 21.81], [3.93, 9.86, 21.81], [0.18, 5.85, 22.05], [6.42, 1.8, 22.13], [6.42, 9.91, 22.13], [4.28, 5.85, 22.18], [1.06, 5.85, 24.16], [3.21, 9.91, 24.21], [3.21, 1.8, 24.21], [3.4, 5.85, 24.29], [0.71, 9.87, 24.55], [0.71, 1.83, 24.54], [3.87, 7.68, 25.39], [3.95, 3.99, 25.25], [0.16, 0.0, 25.56], [6.37, 7.64, 25.53], [6.42, 4.06, 25.57], [4.24, 11.7, 25.79], [1.03, 0.06, 27.72], [3.21, 4.24, 27.57], [3.14, 7.47, 27.8], [3.36, 11.69, 27.89], [0.76, 4.17, 27.92], [0.63, 7.67, 27.93], [4.0, 1.9, 28.84], [3.97, 9.8, 28.95], [0.41, 5.93, 29.29], [0.47, 2.1, 29.27], [0.4, 9.79, 29.27], [4.42, 5.25, 29.47], [5.39, 9.96, 41.44], [1.13, 9.95, 40.83], [0.08, 0.2, 40.09], [1.11, 9.95, 38.54], [0.07, 0.19, 37.79], [5.46, 9.95, 37.04], [0.09, 0.22, 35.5], [5.47, 9.96, 34.79], [1.2, 9.96, 34.03], [5.45, 9.98, 32.53], [1.19, 9.97, 31.75], [0.16, 0.2, 31.14], [5.39, 2.15, 41.44], [1.13, 2.15, 40.83], [0.08, 4.1, 40.09], [1.11, 2.14, 38.54], [0.07, 4.09, 37.79], [5.46, 2.15, 37.04], [0.11, 4.09, 35.49], [5.46, 2.17, 34.74], [1.22, 2.15, 34.02], [5.46, 2.17, 32.47], [1.25, 2.14, 31.75], [0.2, 3.98, 31.19], [2.18, 0.2, 41.44], [4.34, 0.19, 40.83], [3.29, 2.15, 40.09], [4.33, 0.19, 38.54], [3.28, 2.14, 37.79], [2.24, 0.19, 37.04], [3.29, 2.16, 35.5], [2.26, 0.19, 34.77], [4.42, 0.2, 34.08], [2.25, 0.2, 32.48], [4.44, 0.22, 31.86], [3.39, 2.1, 31.03], [5.39, 6.05, 41.44], [1.13, 6.05, 40.83], [0.08, 8.0, 40.09], [1.11, 6.05, 38.54], [0.07, 8.0, 37.79], [5.46, 6.05, 37.04], [0.09, 8.01, 35.51], [5.5, 6.04, 34.75], [1.22, 6.05, 33.94], [5.45, 6.08, 32.51], [1.13, 6.04, 31.5], [0.07, 8.1, 31.18], [2.18, 4.1, 41.44], [4.34, 4.1, 40.83], [3.29, 6.05, 40.09], [4.33, 4.1, 38.54], [3.28, 6.05, 37.79], [2.24, 4.1, 37.04], [3.31, 6.05, 35.49], [2.28, 4.12, 34.7], [4.45, 4.11, 33.95], [2.3, 4.14, 32.42], [4.45, 4.15, 31.56], [3.34, 6.2, 31.12], [2.18, 8.0, 41.44], [4.34, 8.0, 40.83], [3.29, 9.95, 40.09], [4.33, 8.0, 38.54], [3.28, 9.95, 37.79], [2.24, 8.0, 37.04], [3.28, 9.94, 35.51], [2.25, 7.98, 34.73], [4.43, 8.01, 34.09], [2.18, 8.03, 32.46], [4.37, 8.03, 31.87], [3.36, 9.99, 31.12]], "relaxed_positions_A": [[1.33, 0.0, 6.56], [2.88, 3.69, 7.54], [2.87, 8.01, 7.53], [3.26, 0.0, 7.43], [0.58, 4.07, 6.83], [0.57, 7.64, 6.83], [4.38, 1.79, 7.8], [4.38, 9.92, 7.8], [0.15, 5.86, 7.97], [0.55, 1.87, 8.13], [0.55, 9.85, 8.13], [4.2, 5.86, 8.18], [1.04, 5.86, 10.13], [3.25, 9.85, 10.08], [3.24, 1.85, 10.07], [3.37, 5.85, 10.3], [0.78, 9.85, 10.61], [0.78, 1.86, 10.61], [3.93, 7.7, 11.32], [3.93, 4.01, 11.32], [0.18, 0.0, 11.56], [6.42, 7.66, 11.64], [6.42, 4.05, 11.64], [4.28, 0.0, 11.69], [1.06, 0.0, 13.67], [3.21, 4.05, 13.72], [3.21, 7.66, 13.72], [3.4, 0.0, 13.8], [0.72, 4.01, 14.04], [0.72, 7.7, 14.04], [3.93, 1.85, 14.82], [3.93, 9.86, 14.82], [0.18, 5.85, 15.05], [6.42, 1.8, 15.14], [6.42, 9.91, 15.14], [4.28, 5.85, 15.19], [1.06, 5.85, 17.16], [3.21, 9.91, 17.21], [3.21, 1.8, 17.21], [3.4, 5.85, 17.3], [0.72, 9.86, 17.54], [0.72, 1.85, 17.54], [3.93, 7.7, 18.31], [3.93, 4.01, 18.31], [0.18, 0.0, 18.55], [6.42, 7.66, 18.64], [6.42, 4.05, 18.64], [4.28, 0.0, 18.68], [1.06, 0.0, 20.66], [3.21, 4.05, 20.71], [3.21, 7.66, 20.71], [3.4, 0.0, 20.79], [0.72, 4.01, 21.03], [0.72, 7.7, 21.03], [3.93, 1.85, 21.81], [3.93, 9.86, 21.81], [0.18, 5.85, 22.05], [6.42, 1.8, 22.13], [6.42, 9.91, 22.13], [4.28, 5.85, 22.18], [1.06, 5.85, 24.16], [3.21, 9.91, 24.21], [3.21, 1.8, 24.21], [3.4, 5.85, 24.29], [0.71, 9.86, 24.55], [0.71, 1.83, 24.54], [3.85, 7.67, 25.41], [3.93, 3.98, 25.26], [0.18, -0.0, 25.58], [6.33, 7.62, 25.56], [6.4, 4.06, 25.55], [4.28, 11.71, 25.74], [1.04, 0.07, 27.71], [3.19, 4.1, 27.61], [3.26, 7.3, 27.91], [3.41, 11.67, 27.88], [0.74, 4.2, 27.9], [0.73, 7.69, 27.9], [4.04, 1.9, 28.84], [4.0, 9.75, 28.95], [0.44, 5.96, 29.28], [0.44, 2.13, 29.27], [0.41, 9.79, 29.27], [4.42, 5.35, 29.39], [5.36, 9.97, 41.44], [1.1, 9.97, 40.83], [0.05, 0.21, 40.09], [1.08, 9.97, 38.55], [0.04, 0.21, 37.79], [5.43, 9.97, 37.05], [0.06, 0.23, 35.49], [5.45, 9.97, 34.8], [1.19, 9.98, 34.04], [5.45, 9.98, 32.53], [1.2, 9.98, 31.76], [0.17, 0.2, 31.13], [5.36, 2.16, 41.44], [1.1, 2.16, 40.83], [0.05, 4.11, 40.09], [1.08, 2.16, 38.55], [0.04, 4.11, 37.79], [5.43, 2.16, 37.05], [0.08, 4.11, 35.47], [5.45, 2.18, 34.75], [1.21, 2.16, 34.02], [5.46, 2.16, 32.48], [1.27, 2.14, 31.75], [0.2, 3.96, 31.19], [2.15, 0.21, 41.44], [4.31, 0.21, 40.83], [3.26, 2.16, 40.09], [4.3, 0.21, 38.55], [3.25, 2.16, 37.79], [2.21, 0.21, 37.05], [3.27, 2.18, 35.49], [2.23, 0.21, 34.77], [4.41, 0.21, 34.09], [2.27, 0.19, 32.48], [4.45, 0.2, 31.85], [3.41, 2.09, 31.04], [5.36, 6.07, 41.44], [1.1, 6.06, 40.83], [0.05, 8.02, 40.09], [1.08, 6.06, 38.55], [0.04, 8.01, 37.79], [5.43, 6.06, 37.05], [0.06, 8.0, 35.49], [5.47, 6.04, 34.75], [1.2, 6.05, 33.94], [5.44, 6.09, 32.5], [1.13, 6.04, 31.5], [0.08, 8.1, 31.18], [2.15, 4.12, 41.44], [4.31, 4.11, 40.83], [3.26, 6.07, 40.09], [4.3, 4.11, 38.55], [3.25, 6.06, 37.79], [2.21, 4.11, 37.05], [3.28, 6.06, 35.48], [2.25, 4.13, 34.71], [4.42, 4.12, 33.96], [2.3, 4.14, 32.42], [4.45, 4.15, 31.58], [3.34, 6.18, 31.11], [2.15, 8.02, 41.44], [4.31, 8.02, 40.83], [3.26, 9.97, 40.09], [4.3, 8.02, 38.55], [3.25, 9.97, 37.79], [2.21, 8.02, 37.05], [3.26, 9.95, 35.5], [2.21, 7.99, 34.74], [4.41, 8.02, 34.09], [2.2, 8.03, 32.45], [4.39, 8.03, 31.85], [3.39, 9.99, 31.11]], "largest_force_eV_per_A": 0.019}, "notes_on_the_results": {"warnings": ["The Fermi level has reached r²SCAN's own conduction band, whose carriers hold it back, so the barriers are less sure. The edges are read just behind the relaxed atoms."]}, "run_times": ["structure search with the learned potential PET-MAD and D3 (156 atoms): 228 s on 16 vCPUs (Intel Xeon).", "r²SCAN+rVV10 potentials and edges of a bulk crystal in our DFT code (12 atoms): 7 s on 16 vCPUs (AMD EPYC).", "HSE06 band edges of a bulk crystal in our DFT code (12 atoms): 14 s on 16 vCPUs (AMD EPYC).", "r²SCAN+rVV10 relaxation of a slab in our DFT code, 3 runs (72 to 156 atoms): 86 to 1,133 s each on 16 vCPUs (Intel Xeon).", "r²SCAN+rVV10 single point of a slab in our DFT code (156 atoms): 848 s on 60 vCPUs (AMD EPYC).", "r²SCAN+rVV10 single point of a slab in our DFT code, 2 runs (72 to 84 atoms): 146 to 299 s each on 16 vCPUs (Intel Xeon)."]}